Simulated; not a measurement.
{"material": "C2/m Pt₃Si(10-1) on P-3m1 Sm₂O₂S(01-11)", "family": "metals on semiconductors and insulators", "design": {"substrate": "Sm2O2S", "film": "Pt3Si", "fit": 1}, "method": "One abrupt interface between two stoichiometric slabs in vacuum, at 0 K, with the film strained to the substrate. Each crystal was relaxed beforehand in r²SCAN+rVV10 in VASP. The learned potential PET-MAD ranked its faces and endings, and with D3 chose the arrangement, and but for a ferromagnet set the film's thinning and inner displacements and each slab's far face, which DFT holds as they are. r²SCAN+rVV10 in our DFT code (PAW, 480 eV, dipole correction) relaxed up to 6 Å on each side of the interface, and the same atoms of each slab alone, for up to three pairs of endings. The values are those of the pair with the highest work of separation less what its two cuts cost in the potential. Band edges are those of the unstrained bulk crystals in HSE06, plus any spin–orbit shift from r²SCAN in VASP, lined up by the atoms' potentials in each slab's middle, and followed to the interface along any field there.", "check_against_measurements": {"summary": "The barriers were compared with published measurements on 249 pairs, whatever face was measured and with a pair's two barriers related by its measured gap, and were 0.45 eV off for electrons and 0.53 for holes (root mean square), with the largest misses on wide gaps. Their differences between two substrates under one metal beat predicting none, though for electrons only narrowly without the gaps of over 5 eV, but those between two metals on one substrate didn't: they were 0.44 eV off against 0.38, though 70% of those measured at 0.2 eV or more had the right sign. The works were compared with those of 62 pairs, mostly from liquid drops on ceramics or glass and then raised by 28% (the median by which the solid metals' calculated surface energies exceed their liquids' measured surface tensions), and were 0.76 J/m² too high on average, most of all on nitrides, SiC and diamond, and their differences were worse than predicting none (1.04 against 0.54 J/m²). The dipole is unchecked. Where two metals' barriers were calculated to differ by 0.65 eV or more, the measured difference was typically a third of that, so a ranking of metals is the calculation's, and may not hold in real contacts. The 25 electron barriers that were calculated at 0.6 eV or less, with 1.5 eV or more for holes, were 0.5 eV too low on average. About a fifth of the library was added after this comparison: most of its magnets, ordered alloys and semimetals, every crystal of over 24 atoms, and those with Pr, Nd or a noble gas. Eleven electron barriers with those metals, seven of them Cr's, were then 0.77 eV off, or 0.43 without Cr on BN, which was 2.2 eV too low. Three more were stopped unfinished.", "properties": {"electron barrier": {"bar": "missed, with an error in a change of substrate of 0.63 eV, against a bar of 0.40 and 1.31 for predicting no change", "least_change_taken_as_resolved": "0.65 eV"}, "hole barrier": {"bar": "missed, with an error in a change of substrate of 0.80 eV, against a bar of 0.40 and 1.71 for predicting no change", "least_change_taken_as_resolved": "0.8 eV"}}, "failed": {"a barrier's change between two metals on one substrate": "an error of 0.44 eV, against a bar of 0.40 and 0.38 for predicting no change", "work of separation": "an error in a change of 1.04 J/m², against a bar of 0.45 and 0.54 for predicting no change"}}, "known_limit": "Against measurements of liquid metals on crystals with a gap, this method's works of separation did worse than predicting no change. They are those of ideal, clean faces, and can be many times the measured ones, above all on diamond, SiC and nitrides. Where our DFT code holds a lanthanide's 4f shell in the core, it uses pslibrary's PAW files with an added f projector. That projector was set by agreement with VASP, so a repeat in VASP isn't wholly independent.", "warnings": ["The 4f electrons of Sm are held in the core, as for a trivalent atom.", "Nothing tests whether the two crystals would react, or whether this interface could be grown. Other faces, endings or oxygen contents can give very different values."], "substrate": {"formula": "Sm2O2S", "space_group": "P-3m1", "lattice_lengths_A": [3.892, 3.892, 6.72], "face": "(01-11)", "cells_in_the_ending": 1, "outer_planes_before_relaxing": "O, SmS at 0.8 Å, Sm at 1.0 Å, O at 1.8 Å", "hse06_gap_eV": 3.93, "spin_orbit_coupling_included": true, "bare_ionisation_energy_eV": 5.82, "bare_electron_affinity_eV": 1.89}, "film": {"formula": "Pt3Si", "space_group": "C2/m", "lattice_lengths_A": [7.682, 7.844, 5.382], "face": "(10-1)", "cells_in_the_ending": 1, "outer_planes_before_relaxing": "Si, Pt at 0.3 Å, Pt₄ at 1.1 Å, Pt at 1.9 Å", "bare_work_function_eV": 5.21}, "fit": "2 cells of Pt₃Si(10-1) on 3 of Sm₂O₂S(01-11), with [111] along [10-1-1], in 87.8 Å² and 170 atoms; the film is strained by +3.9% and −4.2% in the plane and +0.2% along its normal", "values": {"electron_barrier_eV": 2.0, "hole_barrier_eV": 1.93, "work_of_separation_J_per_m2": 1.44, "shortest_distance_across_A": 1.66, "interface_dipole_eV": 1.32}, "standard_errors": {}, "definitions": {"electron_barrier_eV": "The substrate's conduction edge less the Fermi level.", "hole_barrier_eV": "The Fermi level less the substrate's valence edge.", "work_of_separation_J_per_m2": "The energy to part the interface into two relaxed slabs, with the film still strained.", "shortest_distance_across_A": "The shortest distance between an atom of the substrate and one of the film.", "interface_dipole_eV": "How far joining raises the film's levels against the substrate's, from where a common vacuum level puts them."}, "search": ["the learned potential PET-MAD, with D3's dispersion, relaxed 32 placings, and has a work of separation of 1.65 J/m² for this one", "Sm₂O₂S ends, before relaxing and in one cell of its face, in O, SmS at 0.8 Å, Sm at 1.0 Å, O at 1.8 Å", "Pt₃Si ends, before relaxing and in one cell of its face, in Si, Pt at 0.3 Å, Pt₄ at 1.1 Å, Pt at 1.9 Å", "the potential has no spin, and was given Y in place of Sm"], "other_endings": [], "bonding": "shortest distance across 1.66 Å (Si–O, the film's atom first); contacts within 1.17 times their covalent radii and 0.7 Å of both atoms' shortest: Si–O 2.3 per nm² at 1.66–1.68 Å, Pt–S 2.3 per nm² at 2.53–2.65 Å, Pt–Sm 10.3 per nm² at 3.21–3.88 Å", "structure": {"cell_A": [[5.838, 7.518, 0.0], [-5.838, 7.518, 0.0], [0.0, 0.0, 43.2]], "symbols": "O Sm S Sm O O Sm S Sm O O Sm S Sm O O Sm S Sm O O Sm S Sm O O Sm S Sm O O Sm S Sm O O Sm S Sm O O Sm S Sm O O Sm S Sm O O Sm S Sm O O Sm S Sm O O Sm S Sm O O Sm S Sm O O Sm S Sm O O Sm S Sm O O Sm S Sm O O Sm S Sm O Si Pt Pt Pt Pt Pt Pt Si Si Pt Pt Pt Pt Pt Pt Si Si Pt Pt Pt Pt Pt Pt Si Si Pt Pt Pt Pt Pt Pt Si Si Pt Pt Pt Pt Pt Pt Si Si Pt Pt Pt Pt Pt Pt Si Si Pt Pt Pt Pt Pt Pt Si Si Pt Pt Pt Pt Pt Pt Si Si Pt Pt Pt Pt Pt Pt Si Si Pt Pt Pt Pt Pt Pt Si", "substrate_atoms": 90, "positions_from_the_learned_potential_A": [[1.95, 10.79, 6.54], [-0.0, 9.81, 7.08], [1.95, 7.44, 7.08], [-3.89, 5.28, 7.47], [-0.0, 11.84, 8.15], [0.0, 9.25, 9.24], [1.95, 8.23, 9.89], [-3.89, 6.01, 10.12], [0.0, 11.3, 10.29], [1.95, 10.31, 10.94], [1.95, 7.77, 12.09], [-3.89, 6.73, 12.82], [-0.0, 12.05, 12.98], [1.95, 9.86, 13.14], [0.0, 8.82, 13.87], [-3.89, 6.26, 15.1], [0.0, 12.73, 15.84], [1.95, 10.54, 15.99], [-0.0, 8.35, 16.15], [0.0, 14.82, 16.89], [0.03, 12.28, 18.04], [1.93, 11.28, 18.77], [0.02, 9.06, 18.88], [0.03, 14.37, 19.05], [-3.92, 5.82, 19.81], [1.9, 10.8, 21.01], [-0.05, 9.69, 21.6], [-1.95, 7.58, 21.79], [-3.95, 5.35, 22.0], [-0.22, 11.81, 22.57], [-1.95, 10.79, 6.54], [-3.89, 9.81, 7.08], [-1.94, 7.44, 7.08], [3.89, 5.28, 7.47], [1.95, 4.32, 8.15], [-3.89, 9.25, 9.24], [-1.95, 8.23, 9.89], [3.89, 6.01, 10.12], [1.95, 3.78, 10.29], [-1.94, 10.31, 10.94], [-1.95, 7.77, 12.09], [3.89, 6.73, 12.82], [1.95, 4.53, 12.98], [-1.95, 9.86, 13.14], [-3.89, 8.82, 13.87], [3.89, 6.26, 15.1], [1.95, 5.21, 15.84], [-1.95, 10.54, 15.99], [-3.89, 8.35, 16.15], [1.95, 7.3, 16.89], [1.96, 4.74, 18.03], [-1.93, 11.27, 18.71], [-3.91, 9.06, 18.9], [1.94, 6.83, 19.01], [3.92, 5.88, 19.65], [-1.87, 10.76, 20.84], [-3.88, 9.88, 21.62], [0.04, 0.08, 21.95], [3.78, 5.45, 21.8], [1.94, 4.49, 21.99], [-0.0, 3.27, 6.54], [3.89, 9.81, 7.08], [0.0, 14.96, 7.08], [-0.0, 5.28, 7.47], [-1.95, 4.32, 8.15], [3.89, 9.25, 9.24], [-0.0, 0.71, 9.89], [-0.0, 6.01, 10.12], [-1.94, 3.78, 10.29], [0.0, 2.79, 10.94], [-0.0, 0.25, 12.09], [0.0, 6.73, 12.82], [-1.95, 4.53, 12.98], [-0.0, 2.34, 13.14], [3.89, 8.82, 13.87], [-0.0, 6.26, 15.1], [-1.95, 5.21, 15.84], [-0.0, 3.02, 15.99], [3.89, 8.35, 16.15], [-1.95, 7.3, 16.89], [-1.99, 4.75, 18.06], [-0.02, 3.75, 18.72], [3.88, 9.06, 18.92], [-1.97, 6.84, 19.07], [-0.0, 5.86, 19.63], [-0.09, 3.24, 20.86], [3.9, 9.76, 21.61], [1.97, 7.64, 21.73], [0.08, 5.46, 21.8], [-1.87, 4.42, 22.4], [1.5, 11.57, 36.66], [4.39, 7.81, 36.27], [3.13, 5.45, 35.69], [3.13, 10.16, 35.69], [0.2, 2.33, 35.76], [0.19, 13.28, 35.76], [-3.96, 7.81, 34.84], [-1.06, 11.56, 34.65], [4.28, 7.81, 34.06], [1.4, 11.57, 33.82], [0.15, 1.66, 33.03], [0.15, 13.96, 33.03], [3.04, 6.07, 32.97], [3.04, 9.55, 32.98], [-1.08, 11.57, 32.28], [-4.05, 7.81, 31.87], [1.39, 11.57, 31.48], [4.29, 7.81, 31.13], [3.03, 5.43, 30.33], [3.03, 10.19, 30.33], [0.11, 2.33, 30.33], [0.11, 13.28, 30.33], [-4.07, 7.81, 29.53], [-1.16, 11.57, 29.21], [4.3, 7.88, 28.78], [1.3, 11.58, 28.38], [0.1, 1.7, 27.54], [0.11, 14.02, 27.7], [3.06, 6.13, 27.66], [2.98, 9.53, 27.66], [-1.26, 4.08, 26.86], [-4.04, 7.84, 26.37], [1.19, 11.43, 26.02], [4.2, 7.88, 25.79], [-3.14, 5.53, 25.09], [-2.8, 10.06, 24.74], [-0.08, 2.56, 24.76], [0.01, 13.34, 25.09], [-4.5, 7.9, 24.1], [-0.91, 11.47, 24.09], [1.5, 4.05, 36.66], [-1.45, 7.81, 36.27], [-2.7, 5.45, 35.69], [-2.71, 10.16, 35.69], [0.2, 9.85, 35.76], [0.19, 5.76, 35.76], [1.88, 7.81, 34.84], [-1.06, 4.05, 34.65], [-1.56, 7.81, 34.06], [1.4, 4.05, 33.82], [0.15, 9.18, 33.03], [0.15, 6.44, 33.03], [-2.79, 6.07, 32.97], [-2.79, 9.55, 32.98], [-1.08, 4.05, 32.28], [1.78, 7.81, 31.87], [1.39, 4.05, 31.48], [-1.55, 7.81, 31.13], [-2.81, 5.43, 30.33], [-2.81, 10.19, 30.33], [0.11, 9.85, 30.33], [0.11, 5.76, 30.33], [1.77, 7.81, 29.53], [-1.15, 4.05, 29.17], [-1.56, 7.83, 28.79], [1.33, 4.06, 28.3], [0.1, 9.16, 27.66], [0.08, 6.43, 27.64], [-2.84, 6.12, 27.73], [-2.84, 9.51, 27.63], [-1.18, 11.53, 26.88], [1.75, 7.76, 26.47], [1.48, 3.94, 25.94], [-1.64, 7.74, 25.82], [3.12, 5.37, 24.91], [2.88, 10.13, 24.89], [0.09, 9.59, 24.88], [0.08, 5.66, 24.92], [1.82, 7.66, 24.17], [-1.55, 4.25, 24.03]], "relaxed_positions_A": [[1.95, 10.79, 6.54], [-0.0, 9.81, 7.08], [1.95, 7.44, 7.08], [-3.89, 5.28, 7.47], [0.0, 11.84, 8.15], [0.0, 9.25, 9.24], [1.95, 8.23, 9.89], [-3.89, 6.01, 10.12], [0.0, 11.3, 10.29], [1.95, 10.31, 10.94], [1.95, 7.77, 12.09], [-3.89, 6.73, 12.82], [0.0, 12.05, 12.98], [1.95, 9.86, 13.14], [0.0, 8.82, 13.87], [-3.89, 6.26, 15.1], [0.0, 12.73, 15.84], [1.95, 10.54, 15.99], [0.0, 8.35, 16.15], [0.0, 14.82, 16.89], [0.03, 12.27, 18.11], [1.94, 11.22, 18.9], [0.02, 9.02, 19.01], [0.03, 14.37, 19.15], [-3.92, 5.78, 19.97], [1.91, 10.76, 21.22], [-0.04, 9.61, 21.86], [-1.97, 7.51, 21.98], [-3.94, 5.35, 22.25], [-0.22, 11.74, 22.9], [-1.95, 10.79, 6.54], [-3.89, 9.81, 7.08], [-1.94, 7.44, 7.08], [3.89, 5.28, 7.47], [1.95, 4.32, 8.15], [-3.89, 9.25, 9.24], [-1.95, 8.23, 9.89], [3.89, 6.01, 10.12], [1.95, 3.78, 10.29], [-1.94, 10.31, 10.94], [-1.95, 7.77, 12.09], [3.89, 6.73, 12.82], [1.95, 4.53, 12.98], [-1.95, 9.86, 13.14], [-3.89, 8.82, 13.87], [3.89, 6.26, 15.1], [1.95, 5.21, 15.84], [-1.95, 10.54, 15.99], [-3.89, 8.35, 16.15], [1.95, 7.3, 16.89], [1.95, 4.74, 18.1], [-1.93, 11.22, 18.82], [-3.9, 9.04, 19.02], [1.94, 6.84, 19.11], [3.92, 5.84, 19.81], [-1.86, 10.73, 21.04], [-3.87, 9.78, 21.88], [0.06, 0.03, 22.19], [3.81, 5.42, 22.03], [1.95, 4.41, 22.34], [-0.0, 3.27, 6.54], [3.89, 9.81, 7.08], [0.0, 14.96, 7.08], [-0.0, 5.28, 7.47], [-1.95, 4.32, 8.15], [3.89, 9.25, 9.24], [-0.0, 0.71, 9.89], [-0.0, 6.01, 10.12], [-1.94, 3.78, 10.29], [0.0, 2.79, 10.94], [0.0, 0.25, 12.09], [0.0, 6.73, 12.82], [-1.95, 4.53, 12.98], [0.0, 2.34, 13.14], [3.89, 8.82, 13.87], [0.0, 6.26, 15.1], [-1.95, 5.21, 15.84], [0.0, 3.02, 15.99], [3.89, 8.35, 16.15], [-1.95, 7.3, 16.89], [-1.99, 4.74, 18.12], [-0.01, 3.7, 18.84], [3.88, 9.03, 19.05], [-1.97, 6.84, 19.18], [0.0, 5.82, 19.8], [-0.08, 3.19, 21.06], [3.91, 9.67, 21.87], [1.97, 7.58, 21.97], [0.08, 5.43, 22.05], [-1.87, 4.34, 22.71], [1.52, 11.53, 36.99], [4.41, 7.77, 36.61], [3.15, 5.41, 36.02], [3.15, 10.12, 36.03], [0.21, 2.29, 36.09], [0.21, 13.24, 36.09], [-3.94, 7.77, 35.17], [-1.04, 11.52, 34.98], [4.3, 7.77, 34.4], [1.41, 11.53, 34.15], [0.17, 1.62, 33.36], [0.17, 13.92, 33.36], [3.06, 6.03, 33.31], [3.06, 9.51, 33.31], [-1.06, 11.53, 32.61], [-4.04, 7.77, 32.2], [1.41, 11.53, 31.81], [4.31, 7.77, 31.46], [3.05, 5.39, 30.66], [3.05, 10.15, 30.66], [0.13, 2.29, 30.66], [0.13, 13.24, 30.66], [-4.05, 7.77, 29.86], [-1.14, 11.53, 29.56], [4.26, 7.81, 29.1], [1.29, 11.54, 28.7], [0.07, 1.65, 27.88], [0.07, 13.98, 28.04], [3.01, 6.05, 27.98], [2.96, 9.5, 27.99], [-1.28, 4.04, 27.22], [-4.07, 7.78, 26.75], [1.16, 11.37, 26.34], [4.16, 7.82, 26.09], [-3.16, 5.47, 25.4], [-2.78, 10.03, 25.12], [-0.16, 2.48, 25.12], [-0.02, 13.29, 25.41], [-4.51, 7.86, 24.51], [-0.93, 11.42, 24.39], [1.52, 4.01, 36.99], [-1.43, 7.77, 36.61], [-2.69, 5.41, 36.02], [-2.69, 10.12, 36.03], [0.21, 9.81, 36.09], [0.21, 5.72, 36.09], [1.9, 7.77, 35.17], [-1.04, 4.0, 34.98], [-1.54, 7.77, 34.4], [1.41, 4.01, 34.15], [0.17, 9.14, 33.36], [0.17, 6.4, 33.36], [-2.78, 6.03, 33.31], [-2.78, 9.51, 33.31], [-1.06, 4.01, 32.61], [1.8, 7.77, 32.2], [1.41, 4.01, 31.81], [-1.53, 7.77, 31.46], [-2.79, 5.39, 30.66], [-2.79, 10.15, 30.66], [0.13, 9.81, 30.66], [0.13, 5.72, 30.66], [1.78, 7.77, 29.86], [-1.12, 4.01, 29.53], [-1.56, 7.78, 29.11], [1.32, 4.0, 28.6], [0.1, 9.11, 27.98], [0.1, 6.39, 27.96], [-2.87, 6.07, 28.06], [-2.86, 9.48, 27.96], [-1.2, 11.48, 27.24], [1.76, 7.72, 26.78], [1.4, 3.91, 26.21], [-1.69, 7.68, 26.15], [3.1, 5.31, 25.25], [2.83, 10.09, 25.21], [0.05, 9.53, 25.2], [0.0, 5.63, 25.25], [1.78, 7.6, 24.49], [-1.58, 4.19, 24.33]], "largest_force_eV_per_A": 0.005}, "run_times": ["structure search with the learned potential PET-MAD and D3 (170 atoms): 301 s on 16 vCPUs (AMD EPYC).", "r²SCAN+rVV10 potentials and edges of a bulk crystal in our DFT code (5 atoms): 7 s on 16 vCPUs (AMD EPYC).", "HSE06 band edges of a bulk crystal in our DFT code (5 atoms): 22 s on 16 vCPUs (AMD EPYC).", "r²SCAN+rVV10 relaxation of a slab in our DFT code, 3 runs (80 to 170 atoms): 77 to 1,290 s each on 16 vCPUs (AMD EPYC, Intel Xeon).", "r²SCAN+rVV10 single point of a slab in our DFT code, 3 runs (80 to 170 atoms): 115 to 529 s each on 16 vCPUs (AMD EPYC, Intel Xeon)."]}